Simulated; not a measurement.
{"material": "Pbcn Mo₂C(010) on F-43m LiAlSi(110)", "family": "metals on semiconductors and insulators", "design": {"substrate": "LiAlSi", "film": "Mo2C", "fit": 1}, "method": "One abrupt interface between two stoichiometric slabs in vacuum, at 0 K, with the film strained to the substrate. Indices are on the axes of each space group's standard setting. Each crystal was relaxed beforehand in r²SCAN+rVV10 in VASP. The learned potential PET-MAD ranked its faces and endings, and with D3 chose the arrangement, and but for magnetic metals and some other magnets set the film's thinning and inner displacements and each slab's far face, which DFT holds as they are. r²SCAN+rVV10 in our DFT code (PAW, 480 eV, dipole correction) relaxed up to 6 Å on each side of the interface, and the same atoms of each slab alone, for up to three pairs of endings. The values are those of the pair with the highest work of separation less the cost of its two cuts, which is the potential's less what the bare slabs gain in DFT. Band edges are those of the unstrained bulk crystals in HSE06, plus any spin–orbit shift from r²SCAN in VASP, lined up by the atoms' potentials in each slab's middle, and followed to the interface along any field there.", "check_against_measurements": {"summary": "The barriers were compared with published measurements on 249 pairs, whatever face was measured and with a pair's two barriers related by its measured gap, and were 0.45 eV off for electrons and 0.53 for holes (root mean square), with the largest misses on wide gaps. Their differences between two substrates under one metal beat predicting none, though for electrons only narrowly without the gaps of over 5 eV, but those between two metals on one substrate didn't: they were 0.44 eV off against 0.38, though 70% of those measured at 0.2 eV or more had the right sign. The works were compared with those of 62 pairs, mostly from liquid drops on ceramics or glass and then raised by 28% (the median by which the solid metals' calculated surface energies exceed their liquids' measured surface tensions), and were 0.76 J/m² too high on average, most of all on nitrides, SiC and diamond, and their differences were worse than predicting none (1.04 against 0.54 J/m²). The dipole is unchecked. Where two metals' barriers were calculated to differ by 0.65 eV or more, the measured difference was typically a third of that, so a ranking of metals is the calculation's, and may not hold in real contacts. The 25 electron barriers that were calculated at 0.6 eV or less, with 1.5 eV or more for holes, were 0.5 eV too low on average. About a fifth of the library was added after this comparison: most of its magnets, ordered alloys and semimetals, every crystal of over 24 atoms, and those with Pr, Nd or a noble gas. Eleven electron barriers with those metals, seven of them Cr's, were then 0.77 eV off, or 0.43 without Cr on BN, which was 2.2 eV too low. Three more were stopped unfinished.", "properties": {"electron barrier": {"bar": "missed, with an error in a change of substrate of 0.63 eV, against a bar of 0.40 and 1.31 for predicting no change", "least_change_taken_as_resolved": "0.65 eV"}, "hole barrier": {"bar": "missed, with an error in a change of substrate of 0.80 eV, against a bar of 0.40 and 1.71 for predicting no change", "least_change_taken_as_resolved": "0.8 eV"}}, "failed": {"a barrier's change between two metals on one substrate": "an error of 0.44 eV, against a bar of 0.40 and 0.38 for predicting no change", "work of separation": "an error in a change of 1.04 J/m², against a bar of 0.45 and 0.54 for predicting no change"}}, "known_limit": "Against measurements of liquid metals on crystals with a gap, this method's works of separation did worse than predicting no change. They are those of ideal, clean faces, and can be many times the measured ones, above all on diamond, SiC and nitrides. Our DFT code often warns that a k-mesh, which is shifted off Γ, lacks the crystal's symmetry. For 107 bulk crystals with that warning, the HSE06 gaps were within 0.1 eV of VASP's. Its effect on the slabs is untested.", "warnings": ["Nothing tests how far the two crystals would react in time, or whether this interface could be grown. Other faces, endings or oxygen contents can give very different values."], "caution": "Some of these results are doubtful; see the notes after them.", "substrate": {"formula": "LiAlSi", "space_group": "F-43m", "lattice_lengths_A": [5.909, 5.909, 5.909], "face": "(110)", "cells_in_the_ending": 1, "outer_planes_before_relaxing": "LiAlSi, LiAlSi at 2.1 Å", "on_the_relaxed_bare_face": "each element's outermost atom lies at a depth of 0.0 Å for Li, 0.3 Å for Si and 0.8 Å for Al", "hse06_gap_eV": 0.46, "r2scan_rvv10_gap_without_spin_orbit_coupling_eV": 0.27, "spin_orbit_coupling_included": false, "bare_ionisation_energy_eV": 4.07, "bare_electron_affinity_eV": 3.61}, "film": {"formula": "Mo2C", "space_group": "Pbcn", "lattice_lengths_A": [4.721, 6.046, 5.207], "face": "(010)", "cells_in_the_ending": 1, "outer_planes_before_relaxing": "Mo₂C, Mo₂C at 1.5 Å", "on_the_relaxed_bare_face": "each element's outermost atom lies at a depth of 0.0 Å for C and 0.2 Å for Mo", "note": "The lattice lengths are the unstrained crystal's, and the bare levels the strained film's.", "bare_work_function_eV": 4.5}, "fit": "4 cells of Mo₂C(010) on 4 of LiAlSi(110), with [10-1] along [1-1-2], in 98.7 Å² and 228 atoms; the film is strained by +4.8% and −4.2% in the plane and +0.2% along its normal", "values": {"electron_barrier_eV": 0.11, "hole_barrier_eV": 0.36, "work_of_separation_J_per_m2": 3.24, "shortest_distance_across_A": 1.95, "interface_dipole_eV": 0.78}, "standard_errors": {"work_of_separation_J_per_m2": 0.1, "electron_barrier_eV": 0.07, "hole_barrier_eV": 0.07, "interface_dipole_eV": 0.17}, "definitions": {"electron_barrier_eV": "The substrate's conduction edge less the Fermi level.", "hole_barrier_eV": "The Fermi level less the substrate's valence edge.", "work_of_separation_J_per_m2": "The energy to part the interface into two relaxed slabs, with the film still strained.", "shortest_distance_across_A": "The shortest distance between an atom of the substrate and one of the film.", "interface_dipole_eV": "How far joining raises the film's levels against the substrate's, from where a common vacuum level puts them.", "standard_errors": "Rough allowances for tied endings, a field in a slab, charge in r²SCAN's bands or a semimetal's gap on the k-mesh. They aren't statistical, and leave out the method's own error."}, "search": ["the learned potential PET-MAD, with D3's dispersion, relaxed 32 placings of 2 pairs of endings, and has a work of separation of 3.27 J/m² for this one", "LiAlSi ends, before relaxing and in one cell of its face, in LiAlSi, LiAlSi at 2.1 Å", "Mo₂C ends, before relaxing and in one cell of its face, in Mo₂C, Mo₂C at 1.5 Å"], "other_endings": ["in the same DFT with Mo₂C ending in another arrangement of the same planes, which ranks 0.10 J/m² behind: electron barrier 0.24 eV, hole barrier 0.22 eV, dipole +0.45 eV and work of separation 3.03 J/m², with a bare work function of 4.30 eV for Mo₂C and C–Si nearest across (its joined cell's furthest atom, of Li, moved 1.36 Å; less sure, for charge in r²SCAN's own bands, a rearranged joined cell and the start of a reaction or of mixing)", "another pair of endings ties with the first, in this ranking or in the potential's alone, so its values could have come first"], "bonding": "shortest distance across 1.95 Å (C–Si, the film's atom first); contacts within 1.17 times their covalent radii and 0.7 Å of both atoms' shortest: C–Si 3.0 per nm² at 1.95–1.97 Å, C–Li 1.0 per nm² at 1.98 Å, C–Al 4.1 per nm² at 2.05–2.11 Å, Mo–Si 5.1 per nm² at 2.41–2.63 Å, Mo–Al 6.1 per nm² at 2.58–2.75 Å, Mo–Li 4.1 per nm² at 2.70–3.24 Å", "structure": {"cell_A": [[4.178, 5.909, 0.0], [-12.534, 5.909, 0.0], [0.0, 0.0, 48.0]], "symbols": "Li Al Si Li Al Si Li Al Si Li Al Si Li Al Si Li Al Si Li Al Si Li Al Si Li Al Si Li Al Si Li Al Si Li Al Si Li Al Si Li Al Si Li Al Si Li Al Si Li Al Si Li Al Si Li Al Si Li Al Si Li Al Si Li Al Si Li Al Si Li Al Si Li Al Si Li Al Si Li Al Si Li Al Si Li Al Si Li Al Si Li Al Si Li Al Si Li Al Si Li Al Si Li Al Si Li Al Si Li Al Si Li Al Si Li Al Si Li Al Si Li Al Si Li Al Si Li Al Si Li Al Si Mo Mo C C Mo Mo Mo Mo C C Mo Mo Mo Mo C C Mo Mo Mo Mo C C Mo Mo Mo Mo C C Mo Mo Mo Mo C C Mo Mo Mo Mo C C Mo Mo Mo Mo C C Mo Mo Mo Mo C C Mo Mo Mo Mo C C Mo Mo Mo Mo C C Mo Mo Mo Mo C C Mo Mo Mo Mo C C Mo Mo Mo Mo C C Mo Mo Mo Mo C C Mo Mo Mo Mo C C Mo Mo", "substrate_atoms": 132, "positions_from_the_learned_potential_A": [[-8.35, 6.07, 7.31], [-4.18, 9.25, 8.09], [-6.27, 10.38, 7.56], [-6.27, 8.83, 9.76], [-10.44, 5.86, 9.66], [-4.17, 7.34, 9.69], [-8.36, 5.91, 11.8], [-8.35, 8.87, 11.78], [-6.27, 10.35, 11.81], [-6.27, 8.86, 13.87], [-6.27, 5.91, 13.87], [-8.36, 7.39, 13.87], [-8.36, 5.91, 15.96], [-8.36, 8.86, 15.96], [-6.27, 10.34, 15.96], [-6.27, 8.86, 18.05], [-6.27, 5.91, 18.05], [-8.36, 7.39, 18.05], [-8.36, 5.91, 20.14], [-4.18, 8.86, 20.14], [-6.27, 10.34, 20.14], [-6.27, 8.86, 22.23], [-10.45, 5.91, 22.23], [-4.18, 7.39, 22.23], [-8.39, 5.82, 24.18], [-8.38, 8.84, 24.3], [-6.3, 10.28, 24.34], [-6.79, 8.9, 27.2], [-6.24, 6.06, 26.16], [-8.41, 7.25, 26.23], [-8.56, 4.43, 26.76], [-8.77, 7.19, 28.73], [-6.15, 10.74, 28.92], [-4.18, 6.07, 7.31], [-4.18, 3.34, 8.09], [-6.27, 4.47, 7.56], [-2.09, 8.83, 9.76], [-6.26, 5.86, 9.66], [0.0, 7.34, 9.69], [-4.18, 5.91, 11.8], [-4.18, 8.87, 11.78], [-6.27, 4.44, 11.81], [-2.09, 8.86, 13.87], [-2.09, 5.91, 13.87], [-4.18, 7.39, 13.87], [-4.18, 5.91, 15.96], [-4.18, 8.86, 15.96], [-6.27, 4.43, 15.96], [-6.27, 2.95, 18.05], [-2.09, 5.91, 18.05], [-4.18, 7.39, 18.05], [-4.18, 5.91, 20.14], [-4.18, 2.95, 20.14], [-6.27, 4.43, 20.14], [-2.09, 8.86, 22.23], [-6.27, 5.91, 22.23], [-0.0, 7.39, 22.23], [-4.14, 5.94, 24.31], [-4.17, 8.88, 24.27], [-6.23, 4.43, 24.25], [-6.08, 2.97, 26.41], [-2.32, 5.92, 26.54], [-4.24, 7.58, 26.41], [-4.65, 6.15, 28.53], [-3.54, 8.54, 28.8], [-6.48, 4.68, 28.14], [0.0, 0.16, 7.31], [-8.35, 9.25, 8.09], [2.09, 4.47, 7.56], [-10.44, 8.83, 9.76], [2.09, 5.86, 9.66], [-8.35, 7.34, 9.69], [0.0, 0.01, 11.8], [0.0, 2.97, 11.78], [2.09, 4.44, 11.81], [2.09, 2.95, 13.87], [-10.45, 5.91, 13.87], [-0.0, 1.48, 13.87], [-8.36, 11.82, 15.96], [-0.0, 2.95, 15.96], [2.09, 4.43, 15.96], [2.09, 2.95, 18.05], [-10.45, 5.91, 18.05], [-0.0, 1.48, 18.05], [0.0, 0.0, 20.14], [-8.36, 8.86, 20.14], [2.09, 4.43, 20.14], [2.09, 2.95, 22.23], [2.09, 5.91, 22.23], [-8.36, 7.39, 22.23], [0.0, 0.05, 24.32], [0.02, 3.0, 24.28], [2.12, 4.45, 24.34], [-9.91, 9.25, 26.77], [-10.53, 6.03, 26.25], [0.09, 1.74, 26.41], [-8.31, 11.53, 27.93], [0.72, 2.8, 28.73], [2.05, 5.08, 28.8], [0.0, 6.07, 7.31], [0.0, 3.34, 8.09], [-2.09, 4.47, 7.56], [-2.09, 2.92, 9.76], [-2.08, 5.86, 9.66], [0.0, 1.43, 9.69], [0.0, 5.91, 11.8], [-4.18, 2.97, 11.78], [-2.09, 4.44, 11.81], [-2.09, 2.95, 13.87], [2.09, 5.91, 13.87], [-0.0, 7.39, 13.87], [-0.0, 5.91, 15.96], [-4.18, 2.95, 15.96], [-2.09, 4.43, 15.96], [-2.09, 2.95, 18.05], [2.09, 5.91, 18.05], [-0.0, 7.39, 18.05], [-0.0, 5.91, 20.14], [-0.0, 2.95, 20.14], [-2.09, 4.43, 20.14], [-2.09, 2.95, 22.23], [-2.09, 5.91, 22.23], [-0.0, 1.48, 22.23], [-0.02, 5.85, 24.25], [-4.16, 2.91, 24.31], [-2.12, 4.41, 24.39], [-2.34, 3.0, 26.71], [2.18, 6.11, 26.35], [-0.05, 7.21, 26.33], [-0.04, 4.6, 27.03], [-0.07, 7.58, 28.77], [-2.46, 4.38, 28.85], [-3.79, 8.91, 40.43], [-6.11, 10.2, 40.43], [-7.56, 8.82, 40.69], [-4.43, 7.34, 39.14], [-6.4, 7.97, 39.07], [-8.71, 9.67, 39.07], [-6.08, 10.4, 37.61], [-3.81, 8.71, 37.61], [-7.03, 6.6, 37.56], [-4.94, 9.56, 36.06], [-8.74, 9.69, 36.06], [-6.37, 7.95, 36.07], [-3.76, 8.7, 34.56], [-6.14, 10.41, 34.58], [-7.55, 8.81, 34.58], [-4.43, 7.34, 33.08], [-6.43, 7.98, 33.0], [-8.71, 9.65, 33.04], [-6.07, 10.39, 31.66], [-3.8, 8.73, 31.61], [-7.05, 6.58, 31.5], [-5.01, 9.49, 29.93], [-8.63, 9.62, 30.09], [-6.5, 8.08, 30.13], [2.48, 5.96, 40.43], [0.16, 7.25, 40.43], [-1.29, 5.86, 40.69], [1.84, 4.38, 39.14], [-0.14, 5.01, 39.07], [-2.45, 6.71, 39.07], [0.18, 7.45, 37.61], [2.46, 5.76, 37.61], [-0.77, 3.65, 37.56], [1.32, 6.6, 36.06], [-2.47, 6.74, 36.06], [-0.1, 4.99, 36.07], [2.51, 5.74, 34.57], [0.13, 7.46, 34.58], [-1.29, 5.86, 34.58], [1.83, 4.41, 33.09], [-0.16, 5.04, 33.01], [-2.44, 6.69, 33.02], [0.21, 7.43, 31.61], [2.42, 5.74, 31.56], [-0.77, 3.62, 31.55], [1.33, 6.56, 29.86], [-2.34, 6.64, 30.2], [-0.21, 5.04, 30.09], [-9.01, 7.43, 40.43], [1.2, 2.81, 40.43], [-0.25, 1.43, 40.69], [-9.65, 5.86, 39.14], [-11.63, 6.49, 39.07], [-1.4, 2.28, 39.07], [1.23, 3.02, 37.61], [-9.03, 7.24, 37.61], [-8.08, 11.03, 37.56], [-10.17, 8.08, 36.06], [-1.43, 2.3, 36.06], [-11.59, 6.47, 36.07], [-8.98, 7.21, 34.58], [1.19, 3.03, 34.57], [-0.25, 1.44, 34.59], [-9.63, 5.87, 33.11], [-11.62, 6.51, 33.05], [-1.39, 2.22, 33.0], [1.25, 3.05, 31.59], [-9.07, 7.25, 31.61], [-8.1, 11.0, 31.58], [-10.18, 8.12, 29.9], [-1.45, 2.22, 30.1], [-11.64, 6.58, 30.27], [-2.74, 4.48, 40.43], [-5.07, 5.77, 40.43], [-6.51, 4.38, 40.69], [-3.38, 2.91, 39.14], [-5.36, 3.54, 39.07], [-7.67, 5.23, 39.07], [-5.04, 5.97, 37.61], [-2.76, 4.28, 37.61], [-1.81, 8.08, 37.56], [-3.9, 5.12, 36.06], [-7.7, 5.26, 36.06], [-5.33, 3.51, 36.07], [-2.71, 4.26, 34.58], [-5.08, 5.99, 34.57], [-6.51, 4.39, 34.58], [-3.38, 2.88, 33.11], [-5.36, 3.58, 33.03], [-7.65, 5.22, 33.01], [-5.02, 5.99, 31.57], [-2.77, 4.26, 31.66], [-1.78, 8.12, 31.57], [-3.82, 5.13, 30.02], [-7.81, 5.17, 30.1], [-5.32, 3.64, 30.11]], "relaxed_positions_A": [[-8.35, 6.07, 7.31], [-4.18, 9.25, 8.09], [-6.27, 10.38, 7.56], [-6.27, 8.83, 9.76], [-10.44, 5.86, 9.66], [-4.17, 7.34, 9.69], [-8.36, 5.91, 11.8], [-8.35, 8.87, 11.78], [-6.27, 10.35, 11.81], [-6.27, 8.86, 13.87], [-6.27, 5.91, 13.87], [-8.36, 7.39, 13.87], [-8.36, 5.91, 15.96], [-8.36, 8.86, 15.96], [-6.27, 10.34, 15.96], [-6.27, 8.86, 18.05], [-6.27, 5.91, 18.05], [-8.36, 7.39, 18.05], [-8.36, 5.91, 20.14], [-4.18, 8.86, 20.14], [-6.27, 10.34, 20.14], [-6.27, 8.86, 22.23], [-10.45, 5.91, 22.23], [-4.18, 7.39, 22.23], [-8.4, 5.84, 24.19], [-8.38, 8.85, 24.3], [-6.3, 10.29, 24.34], [-6.69, 8.84, 27.23], [-6.22, 6.07, 26.21], [-8.41, 7.26, 26.27], [-8.46, 4.45, 26.76], [-8.74, 7.2, 28.77], [-6.12, 10.79, 28.97], [-4.18, 6.07, 7.31], [-4.18, 3.34, 8.09], [-6.27, 4.47, 7.56], [-2.09, 8.83, 9.76], [-6.26, 5.86, 9.66], [0.0, 7.34, 9.69], [-4.18, 5.91, 11.8], [-4.18, 8.87, 11.78], [-6.27, 4.44, 11.81], [-2.09, 8.86, 13.87], [-2.09, 5.91, 13.87], [-4.18, 7.39, 13.87], [-4.18, 5.91, 15.96], [-4.18, 8.86, 15.96], [-6.27, 4.43, 15.96], [-6.27, 2.95, 18.05], [-2.09, 5.91, 18.05], [-4.18, 7.39, 18.05], [-4.18, 5.91, 20.14], [-4.18, 2.95, 20.14], [-6.27, 4.43, 20.14], [-2.09, 8.86, 22.23], [-6.27, 5.91, 22.23], [0.0, 7.39, 22.23], [-4.13, 5.95, 24.31], [-4.16, 8.89, 24.28], [-6.22, 4.44, 24.28], [-6.03, 3.02, 26.45], [-2.3, 5.86, 26.52], [-4.18, 7.59, 26.43], [-4.52, 6.15, 28.52], [-3.47, 8.53, 28.84], [-6.44, 4.75, 28.25], [0.0, 0.16, 7.31], [-8.35, 9.25, 8.09], [2.09, 4.47, 7.56], [-10.44, 8.83, 9.76], [2.09, 5.86, 9.66], [-8.35, 7.34, 9.69], [0.0, 0.01, 11.8], [0.0, 2.97, 11.78], [2.09, 4.44, 11.81], [2.09, 2.95, 13.87], [-10.45, 5.91, 13.87], [0.0, 1.48, 13.87], [-8.36, 11.82, 15.96], [0.0, 2.95, 15.96], [2.09, 4.43, 15.96], [2.09, 2.95, 18.05], [-10.45, 5.91, 18.05], [0.0, 1.48, 18.05], [0.0, 0.0, 20.14], [-8.36, 8.86, 20.14], [2.09, 4.43, 20.14], [2.09, 2.95, 22.23], [2.09, 5.91, 22.23], [-8.36, 7.39, 22.23], [0.02, 0.06, 24.32], [0.03, 2.98, 24.3], [2.13, 4.47, 24.36], [-10.0, 9.18, 26.71], [-10.51, 5.98, 26.29], [0.09, 1.72, 26.46], [-8.28, 11.43, 27.96], [0.71, 2.8, 28.79], [2.07, 5.08, 28.87], [0.0, 6.07, 7.31], [0.0, 3.34, 8.09], [-2.09, 4.47, 7.56], [-2.09, 2.92, 9.76], [-2.08, 5.86, 9.66], [0.0, 1.43, 9.69], [0.0, 5.91, 11.8], [-4.18, 2.97, 11.78], [-2.09, 4.44, 11.81], [-2.09, 2.95, 13.87], [2.09, 5.91, 13.87], [0.0, 7.39, 13.87], [0.0, 5.91, 15.96], [-4.18, 2.95, 15.96], [-2.09, 4.43, 15.96], [-2.09, 2.95, 18.05], [2.09, 5.91, 18.05], [0.0, 7.39, 18.05], [0.0, 5.91, 20.14], [0.0, 2.95, 20.14], [-2.09, 4.43, 20.14], [-2.09, 2.95, 22.23], [-2.09, 5.91, 22.23], [0.0, 1.48, 22.23], [-0.02, 5.84, 24.22], [-4.17, 2.89, 24.32], [-2.12, 4.39, 24.38], [-2.39, 2.98, 26.67], [2.17, 6.1, 26.4], [-0.08, 7.17, 26.35], [-0.01, 4.55, 26.94], [-0.04, 7.6, 28.78], [-2.48, 4.34, 28.87], [-3.81, 8.89, 40.51], [-6.13, 10.18, 40.52], [-7.58, 8.8, 40.78], [-4.45, 7.32, 39.23], [-6.42, 7.95, 39.16], [-8.73, 9.65, 39.16], [-6.1, 10.39, 37.69], [-3.83, 8.7, 37.7], [-7.05, 6.58, 37.65], [-4.96, 9.54, 36.14], [-8.76, 9.67, 36.15], [-6.39, 7.93, 36.15], [-3.8, 8.69, 34.63], [-6.14, 10.4, 34.65], [-7.57, 8.79, 34.68], [-4.45, 7.34, 33.13], [-6.45, 7.96, 33.09], [-8.74, 9.63, 33.12], [-6.1, 10.38, 31.7], [-3.83, 8.72, 31.65], [-7.04, 6.55, 31.58], [-5.02, 9.46, 29.92], [-8.68, 9.6, 30.17], [-6.52, 8.06, 30.21], [2.46, 5.94, 40.51], [0.14, 7.23, 40.52], [-1.31, 5.84, 40.78], [1.82, 4.37, 39.23], [-0.16, 5.0, 39.16], [-2.47, 6.7, 39.16], [0.16, 7.43, 37.69], [2.44, 5.74, 37.7], [-0.79, 3.63, 37.65], [1.3, 6.58, 36.14], [-2.49, 6.72, 36.15], [-0.12, 4.97, 36.15], [2.46, 5.73, 34.63], [0.14, 7.44, 34.64], [-1.31, 5.84, 34.68], [1.82, 4.38, 33.13], [-0.16, 5.03, 33.09], [-2.45, 6.69, 33.11], [0.2, 7.44, 31.64], [2.43, 5.73, 31.62], [-0.78, 3.6, 31.63], [1.3, 6.53, 29.9], [-2.35, 6.63, 30.29], [-0.23, 5.01, 30.14], [-9.03, 7.42, 40.51], [1.18, 2.8, 40.52], [-0.27, 1.41, 40.78], [-9.67, 5.84, 39.23], [-11.65, 6.47, 39.16], [-1.42, 2.26, 39.16], [1.21, 3.0, 37.69], [-9.05, 7.22, 37.7], [-8.1, 11.02, 37.65], [-10.19, 8.06, 36.14], [-1.45, 2.29, 36.15], [-11.61, 6.45, 36.15], [-9.02, 7.2, 34.64], [1.19, 3.0, 34.63], [-0.27, 1.42, 34.69], [-9.64, 5.84, 33.16], [-11.64, 6.49, 33.13], [-1.4, 2.21, 33.09], [1.24, 3.02, 31.65], [-9.08, 7.21, 31.67], [-8.12, 11.0, 31.68], [-10.19, 8.09, 29.95], [-1.45, 2.2, 30.15], [-11.64, 6.55, 30.32], [-2.76, 4.46, 40.51], [-5.09, 5.75, 40.52], [-6.53, 4.37, 40.78], [-3.4, 2.89, 39.23], [-5.38, 3.52, 39.16], [-7.69, 5.22, 39.16], [-5.06, 5.96, 37.69], [-2.78, 4.26, 37.7], [-1.83, 8.06, 37.65], [-3.92, 5.11, 36.14], [-7.72, 5.24, 36.15], [-5.35, 3.5, 36.15], [-2.75, 4.25, 34.64], [-5.09, 5.97, 34.63], [-6.53, 4.37, 34.68], [-3.39, 2.87, 33.15], [-5.38, 3.55, 33.11], [-7.65, 5.2, 33.1], [-5.03, 5.97, 31.64], [-2.76, 4.26, 31.73], [-1.81, 8.13, 31.63], [-3.81, 5.13, 30.06], [-7.87, 5.17, 30.15], [-5.25, 3.63, 30.14]], "largest_force_eV_per_A": 0.042}, "notes_on_the_results": {"warnings": ["The joined cell has rearranged, moving an atom of Li in LiAlSi by 2.3 Å, and another search could end elsewhere."]}, "run_times": ["structure search with the learned potential PET-MAD and D3 (228 atoms): 416 s on 16 vCPUs (Intel Xeon).", "r²SCAN+rVV10 potentials and edges of a bulk crystal in our DFT code (3 atoms): 9 s on 16 vCPUs (Intel Xeon).", "HSE06 band edges of a bulk crystal in our DFT code (3 atoms): 5 s on 16 vCPUs (AMD EPYC).", "r²SCAN+rVV10 relaxation of a slab in our DFT code, 5 runs (96 to 228 atoms): 108 to 1,148 s each on 16 vCPUs (Intel Xeon).", "r²SCAN+rVV10 single point of a slab in our DFT code, 2 runs (228 atoms): 282 to 294 s each on 60 vCPUs (AMD EPYC).", "r²SCAN+rVV10 single point of a slab in our DFT code, 3 runs (96 to 132 atoms): 170 to 317 s each on 16 vCPUs (AMD EPYC, Intel Xeon)."]}